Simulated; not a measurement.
{"material": "P-42₁m BaTe₃(001) on I4/mmm Ba₂ZnN₂(001)", "family": "junctions of semiconductors and insulators", "design": {"substrate": "Ba2ZnN2", "film": "BaTe3", "fit": 1}, "method": "One abrupt interface between two stoichiometric slabs in vacuum, at 0 K, with the film strained to the substrate. Indices are on the axes of each space group's standard setting. Each crystal was relaxed beforehand in r²SCAN+rVV10 in VASP. The learned potential PET-MAD ranked its faces and endings, and with D3 chose the arrangement, and but for magnetic metals and some other magnets set the film's thinning and inner displacements and each slab's far face, which DFT holds as they are. r²SCAN+rVV10 in our DFT code (PAW, 480 eV, dipole correction) relaxed up to 6 Å on each side of the interface, and the same atoms of each slab alone, for up to three pairs of endings. The values are those of the pair with the highest work of separation less the cost of its two cuts, which is the potential's less what the bare slabs gain in DFT. Band edges are those of the unstrained bulk crystals in HSE06, plus any spin–orbit shift from r²SCAN in VASP, lined up by the atoms' potentials in each slab's middle, and followed to the interface along any field there.", "check_against_measurements": {"summary": "The valence offsets were compared with published measurements on 103 pairs, whatever face was measured, and the conduction offsets on 40, many of them derived from measured gaps. They were 0.91 and 0.93 eV off (root mean square). Half of the valence offsets were within 0.38 eV, but 19 missed by over 1 eV, and the worst by 3.9 eV. Sorted afterwards, those with a face that is said to be made neutral by a partly filled plane, or with a warning of a field, did no better than predicting no change, and those with a gap of over 6 eV were about 1.2 eV off. The work and the dipole are unchecked. About a fifth of the library was added after this comparison: most of its magnets, ordered alloys and semimetals, every crystal of over 24 atoms, and those with Pr, Nd or a noble gas.", "properties": {"valence offset": {"bar": "missed, with a mean error in a change of 0.92 eV, against a bar of 0.35 and 1.76 for predicting no change", "least_change_taken_as_resolved": "0.95 eV"}, "conduction offset": {"bar": "missed, with a mean error in a change of 0.70 eV, against a bar of 0.35 and 1.42 for predicting no change", "least_change_taken_as_resolved": "0.95 eV"}}}, "known_limit": "Our DFT code often warns that a k-mesh, which is shifted off Γ, lacks the crystal's symmetry. For 107 bulk crystals with that warning, the HSE06 gaps were within 0.1 eV of VASP's. Its effect on the slabs is untested.", "warnings": ["Nothing tests how far the two crystals would react in time, or whether this interface could be grown. Other faces, endings or oxygen contents can give very different values."], "caution": "Some of these results are doubtful; see the notes after them.", "substrate": {"formula": "Ba2ZnN2", "space_group": "I4/mmm", "lattice_lengths_A": [4.146, 4.146, 12.914], "face": "(001)", "cells_in_the_ending": 1, "outer_planes_before_relaxing": "BaN, Zn at 2.0 Å", "on_the_relaxed_bare_face": "each element's outermost atom lies at a depth of 0.0 Å for Ba, 0.5 Å for N and 2.3 Å for Zn", "hse06_gap_eV": 1.18, "r2scan_rvv10_gap_without_spin_orbit_coupling_eV": 0.67, "spin_orbit_coupling_included": true, "bare_ionisation_energy_eV": 2.25, "bare_electron_affinity_eV": 1.07}, "film": {"formula": "BaTe3", "space_group": "P-42_1m", "lattice_lengths_A": [7.971, 7.971, 4.426], "face": "(001)", "cells_in_the_ending": 1, "outer_planes_before_relaxing": "Te₂, Te at 1.7 Å, Ba₂ at 2.2 Å, Te at 2.7 Å (the cut goes through a plane of Te₄, and leaves it partly filled, with Te₂)", "on_the_relaxed_bare_face": "each element's outermost atom lies at a depth of 0.0 Å for Te and 1.9 Å for Ba", "note": "The lattice lengths are the unstrained crystal's, and the bare levels the strained film's.", "hse06_gap_eV": 1.38, "r2scan_rvv10_gap_without_spin_orbit_coupling_eV": 1.07, "spin_orbit_coupling_included": true, "bare_ionisation_energy_eV": 6.09, "bare_electron_affinity_eV": 4.71}, "fit": "1 cell of BaTe₃(001) on 4 of Ba₂ZnN₂(001), with [100] along [010], in 68.7 Å² and 120 atoms; the film is strained by +4.0% and +4.0% in the plane and −2.1% along its normal", "values": {"valence_offset_eV": -0.84, "conduction_offset_eV": -0.64, "work_of_separation_J_per_m2": 0.85, "shortest_distance_across_A": 2.12, "interface_dipole_eV": 3.0, "alignment": "staggered (type II), with the lower conduction edge in BaTe₃ and the higher valence edge in Ba₂ZnN₂"}, "standard_errors": {"valence_offset_eV": 0.2, "conduction_offset_eV": 0.2, "interface_dipole_eV": 0.2}, "definitions": {"valence_offset_eV": "The film's valence edge less the substrate's.", "conduction_offset_eV": "The film's conduction edge less the substrate's.", "work_of_separation_J_per_m2": "The energy to part the interface into two relaxed slabs, with the film still strained.", "shortest_distance_across_A": "The shortest distance between an atom of the substrate and one of the film.", "interface_dipole_eV": "How far joining raises the film's levels against the substrate's, from where a common vacuum level puts them.", "standard_errors": "Rough allowances for tied endings, a field in a slab, charge in r²SCAN's bands or a semimetal's gap on the k-mesh. They aren't statistical, and leave out the method's own error."}, "search": ["the learned potential PET-MAD, with D3's dispersion, relaxed 32 placings, and has a work of separation of 0.80 J/m² for this one", "Ba₂ZnN₂ ends, before relaxing and in one cell of its face, in BaN, Zn at 2.0 Å", "BaTe₃ ends, before relaxing and in one cell of its face, in Te₂, Te at 1.7 Å, Ba₂ at 2.2 Å, Te at 2.7 Å (the cut goes through a plane of Te₄, and leaves it partly filled, with Te₂)"], "other_endings": [], "bonding": "shortest distance across 2.12 Å (Te–N, the film's atom first); contacts within 1.17 times their covalent radii and 0.7 Å of both atoms' shortest: Te–N 1.5 per nm² at 2.12 Å, Te–Ba 7.3 per nm² at 3.48–4.12 Å", "structure": {"cell_A": [[8.292, 0.0, 0.0], [0.0, 8.292, 0.0], [0.0, 0.0, 61.44]], "symbols": "Ba N Zn N Ba Ba N Zn N Ba Ba N Zn N Ba Ba N Zn N Ba Ba N Zn N Ba Ba N Zn N Ba Ba N Zn N Ba Ba N Zn N Ba Ba N Zn N Ba Ba N Zn N Ba Ba N Zn N Ba Ba N Zn N Ba Ba N Zn N Ba Ba N Zn N Ba Ba N Zn N Ba Ba N Zn N Ba Te Te Te Ba Ba Te Te Te Te Te Te Ba Ba Te Te Te Te Te Te Ba Ba Te Te Te Te Te Te Ba Ba Te Te Te Te Te Te Ba Ba Te Te Te", "substrate_atoms": 80, "positions_from_the_learned_potential_A": [[0.01, 8.29, 6.81], [2.08, 2.07, 7.2], [2.08, 2.07, 9.0], [2.07, 2.08, 10.82], [4.14, 4.14, 10.96], [2.07, 2.07, 13.4], [4.15, 4.15, 13.58], [0.0, 0.0, 15.4], [0.0, 0.0, 17.23], [2.07, 2.07, 17.41], [0.0, 0.0, 19.85], [2.07, 2.07, 20.03], [2.07, 2.07, 21.86], [2.07, 2.07, 23.68], [4.15, 4.15, 23.86], [2.07, 2.08, 26.31], [4.02, 4.03, 26.35], [8.22, 0.09, 28.42], [4.7, 4.57, 29.81], [1.8, 2.38, 30.43], [0.01, 4.14, 6.81], [2.08, 6.22, 7.2], [2.08, 6.22, 9.0], [2.07, 6.22, 10.82], [4.14, 8.29, 10.96], [2.07, 6.22, 13.4], [4.15, 8.29, 13.58], [0.0, 4.15, 15.4], [0.0, 4.15, 17.23], [2.07, 6.22, 17.41], [0.0, 4.15, 19.85], [2.07, 6.22, 20.03], [2.07, 6.22, 21.86], [2.07, 6.22, 23.68], [4.15, 8.29, 23.86], [2.11, 6.25, 26.35], [4.18, 8.17, 26.39], [0.24, 4.34, 28.12], [3.62, 0.56, 29.86], [2.79, 6.24, 30.71], [4.16, 8.29, 6.81], [6.23, 2.07, 7.2], [6.22, 2.07, 9.0], [6.21, 2.08, 10.82], [8.29, 4.14, 10.96], [6.22, 2.07, 13.4], [8.29, 4.15, 13.58], [4.15, 0.0, 15.4], [4.15, 0.0, 17.23], [6.22, 2.07, 17.41], [4.15, 0.0, 19.85], [6.22, 2.07, 20.03], [6.22, 2.07, 21.86], [6.22, 2.07, 23.68], [8.29, 4.15, 23.86], [6.22, 2.08, 26.36], [8.2, 4.02, 26.38], [4.0, 0.13, 28.18], [0.76, 4.85, 29.76], [5.53, 2.14, 30.72], [4.16, 4.14, 6.81], [6.23, 6.22, 7.2], [6.22, 6.22, 9.0], [6.21, 6.22, 10.82], [8.29, 8.29, 10.96], [6.22, 6.22, 13.4], [8.29, 8.29, 13.58], [4.15, 4.15, 15.4], [4.15, 4.15, 17.23], [6.22, 6.22, 17.41], [4.15, 4.15, 19.85], [6.22, 6.22, 20.03], [6.22, 6.22, 21.86], [6.22, 6.22, 23.68], [8.29, 8.29, 23.86], [6.22, 6.24, 26.33], [8.28, 8.23, 26.6], [4.25, 4.23, 28.13], [7.76, 0.63, 30.12], [6.78, 5.99, 30.44], [2.28, 6.81, 54.62], [7.38, 1.72, 54.63], [0.66, 0.11, 52.98], [4.82, 0.13, 52.64], [0.67, 4.28, 52.64], [4.84, 4.27, 51.87], [6.53, 5.98, 50.42], [3.12, 2.57, 50.46], [2.36, 6.74, 50.34], [7.29, 1.81, 50.36], [0.67, 0.12, 48.8], [4.82, 0.12, 48.24], [0.68, 4.27, 48.24], [4.83, 4.27, 47.67], [6.5, 5.91, 46.08], [3.15, 2.63, 46.09], [2.32, 6.75, 46.06], [7.33, 1.8, 46.07], [0.67, 0.12, 44.47], [4.82, 0.12, 43.91], [0.68, 4.27, 43.91], [4.83, 4.27, 43.34], [6.5, 5.91, 41.75], [3.15, 2.63, 41.75], [2.32, 6.75, 41.73], [7.33, 1.8, 41.74], [0.67, 0.12, 40.14], [4.82, 0.12, 39.58], [0.68, 4.27, 39.58], [4.83, 4.27, 39.01], [6.52, 6.02, 37.51], [3.09, 2.62, 37.48], [2.33, 6.75, 36.97], [7.12, 1.95, 37.43], [0.52, 0.33, 35.78], [5.05, 0.09, 35.25], [0.51, 4.15, 35.3], [5.51, 5.07, 33.54], [8.15, 0.27, 32.18], [3.49, 3.12, 33.48]], "relaxed_positions_A": [[0.01, 8.29, 6.81], [2.08, 2.07, 7.2], [2.08, 2.07, 9.0], [2.07, 2.08, 10.82], [4.14, 4.14, 10.96], [2.07, 2.07, 13.4], [4.15, 4.15, 13.58], [0.0, 0.0, 15.4], [0.0, 0.0, 17.23], [2.07, 2.07, 17.41], [0.0, 0.0, 19.85], [2.07, 2.07, 20.03], [2.07, 2.07, 21.86], [2.07, 2.07, 23.68], [4.15, 4.15, 23.86], [2.08, 2.08, 26.32], [4.07, 4.08, 26.36], [8.25, 0.07, 28.45], [4.53, 4.41, 29.9], [1.83, 2.31, 30.43], [0.01, 4.14, 6.81], [2.08, 6.22, 7.2], [2.08, 6.22, 9.0], [2.07, 6.22, 10.82], [4.14, 8.29, 10.96], [2.07, 6.22, 13.4], [4.15, 8.29, 13.58], [0.0, 4.15, 15.4], [0.0, 4.15, 17.23], [2.07, 6.22, 17.41], [0.0, 4.15, 19.85], [2.07, 6.22, 20.03], [2.07, 6.22, 21.86], [2.07, 6.22, 23.68], [4.15, 8.29, 23.86], [2.09, 6.24, 26.39], [4.18, 8.21, 26.42], [0.17, 4.29, 28.19], [3.72, 0.36, 29.98], [2.7, 6.16, 30.79], [4.16, 8.29, 6.81], [6.23, 2.07, 7.2], [6.22, 2.07, 9.0], [6.21, 2.08, 10.82], [8.29, 4.14, 10.96], [6.22, 2.07, 13.4], [8.29, 4.15, 13.58], [4.15, 0.0, 15.4], [4.15, 0.0, 17.23], [6.22, 2.07, 17.41], [4.15, 0.0, 19.85], [6.22, 2.07, 20.03], [6.22, 2.07, 21.86], [6.22, 2.07, 23.68], [8.29, 4.15, 23.86], [6.22, 2.09, 26.39], [8.24, 4.06, 26.4], [4.04, 0.08, 28.24], [0.57, 4.74, 29.88], [5.6, 2.09, 30.77], [4.16, 4.14, 6.81], [6.23, 6.22, 7.2], [6.22, 6.22, 9.0], [6.21, 6.22, 10.82], [8.29, 8.29, 10.96], [6.22, 6.22, 13.4], [8.29, 8.29, 13.58], [4.15, 4.15, 15.4], [4.15, 4.15, 17.23], [6.22, 6.22, 17.41], [4.15, 4.15, 19.85], [6.22, 6.22, 20.03], [6.22, 6.22, 21.86], [6.22, 6.22, 23.68], [8.29, 8.29, 23.86], [6.21, 6.23, 26.33], [8.3, 8.24, 26.64], [4.23, 4.2, 28.16], [7.81, 0.61, 30.16], [6.6, 6.03, 30.4], [2.28, 6.87, 54.59], [7.38, 1.78, 54.6], [0.67, 0.17, 52.95], [4.82, 0.19, 52.61], [0.68, 4.33, 52.6], [4.85, 4.33, 51.84], [6.53, 6.04, 50.38], [3.13, 2.62, 50.42], [2.37, 6.8, 50.31], [7.29, 1.87, 50.32], [0.67, 0.18, 48.77], [4.83, 0.18, 48.21], [0.68, 4.32, 48.21], [4.83, 4.32, 47.64], [6.5, 5.96, 46.05], [3.16, 2.69, 46.05], [2.32, 6.81, 46.03], [7.33, 1.86, 46.04], [0.67, 0.18, 44.44], [4.83, 0.18, 43.88], [0.68, 4.32, 43.87], [4.83, 4.32, 43.31], [6.5, 5.96, 41.72], [3.16, 2.69, 41.72], [2.32, 6.81, 41.69], [7.33, 1.86, 41.71], [0.67, 0.18, 40.1], [4.83, 0.18, 39.54], [0.68, 4.32, 39.54], [4.83, 4.32, 38.98], [6.51, 6.03, 37.48], [3.18, 2.67, 37.43], [2.4, 6.72, 37.13], [7.23, 1.9, 37.21], [0.71, 0.21, 35.69], [4.89, 0.16, 35.21], [0.48, 4.36, 35.23], [5.4, 5.16, 33.55], [8.18, 0.15, 32.19], [3.43, 3.15, 33.49]], "largest_force_eV_per_A": 0.014}, "notes_on_the_results": {"warnings": ["Alone, the slab of Ba₂ZnN₂ has states deep in its gap, as a face that isn't fully reconstructed does. Its bare levels, the dipole and the work may therefore be far from a real surface's, and so may the line-up where the crystals hardly bond.", "In the slab of BaTe₃, the elements' potentials have shifted from the bulk's by amounts that differ by 0.28 eV, and their mean places its edges.", "Alone, the slab of BaTe₃ has states deep in its gap, as a face that isn't fully reconstructed does. Its bare levels, the dipole and the work may therefore be far from a real surface's, and so may the line-up where the crystals hardly bond.", "In r²SCAN's narrower gaps the two crystals' bands overlap, so charge that passes between them may make the offsets too small.", "The joined cell has rearranged, moving an atom of Te in BaTe₃ by 3.1 Å, and another search could end elsewhere.", "The crystals have begun to react or mix, and the values include that. These atoms have lost at least half of their shortest bonds to their own crystal, and are bonded to the other: 1 Te of BaTe₃ (from Te to Ba)."]}, "run_times": ["structure search with the learned potential PET-MAD and D3 (120 atoms): 275 s on 16 vCPUs (AMD EPYC).", "r²SCAN+rVV10 potentials and edges of a bulk crystal in our DFT code, 2 runs (5 to 8 atoms): 5 to 6 s each on 16 vCPUs (AMD EPYC).", "HSE06 band edges of a bulk crystal in our DFT code, 2 runs (5 to 8 atoms): 9 to 32 s each on 16 vCPUs (Intel Xeon).", "r²SCAN+rVV10 relaxation of a slab in our DFT code, 3 runs (80 to 120 atoms): 363 to 4,210 s each on 16 vCPUs (AMD EPYC, Intel Xeon).", "r²SCAN+rVV10 single point of a slab in our DFT code, 2 runs (80 to 120 atoms): 308 to 3,614 s each on 16 vCPUs (AMD EPYC).", "r²SCAN+rVV10 relaxation of a slab in our DFT code (40 atoms): 155 s on 16 vCPUs (Intel Xeon).", "r²SCAN+rVV10 single point of a slab in our DFT code (40 atoms): 54 s on 16 vCPUs (AMD EPYC)."]}